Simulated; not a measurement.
{"series": "Reactions with CH3CH2OH in the gas: protolysis, by its H–CH3CH2O, at a precursor's Cp", "what_changes": "the precursor, which may be a fragment of one or the product of its earlier exchanges, and may never have been made", "about": "These values are gathered from the members' own records, and the series may have further members that aren't given here. A pair of members is compared in the methods that have both. The methods disagree on it if two put it in opposite orders, each by more than any stated margin, and it's otherwise too close to tell if one is within that margin. Signs are counted likewise. A percentage is null where the mean size is within the margin. Agreement between methods doesn't show that they're right.", "quantities": [{"quantity": "the reaction's enthalpy at 298 K, in kJ/mol", "methods_and_checks": ["Single points in def2-TZVPD in PySCF, on ωB97X-D3(BJ) structures (or in a few cases ωB97X-V's) that the learned potential OrbMol-v2 proposed, with harmonic thermal terms. Each is one reaction of free molecules in the gas, which was listed by rule, and the pair may react faster in another way. Against measurements on small molecules, ωB97M-V missed three of our five marks. Its reaction enthalpies are off by 7 kJ/mol on average (8%) in 27 cases with no transition metal, which passed, and by 20 (24%) in 14 with one, which missed. Its 16 rates of abstraction are off threefold on average, which passed. Its 12 other rates are off twentyfold, and their changes between like cases by 106%, which missed. The worst are its only two of transition metals: Ti(NMe2)4 with NH3 is ten million times too slow, for no known reason, and Fe(CO)4 with H2, which changes spin, 20,000 times too fast. Its 20 activation energies are off by 7 kJ/mol (42%), which missed. In that order CCSD(T), which lacks that Ti case, is off by 6%, 16%, elevenfold, eightfold and 21%. Four more cases have no calculated rate. Nearly all the rates are of silanes and germanes, and none is of Mo, W, Ru, Rh or Ir, nor of an exchange between centres, a silylation, an addition to an oxo or a transfer of O."], "members": [{"member": "InCp + CH3CH2OH → In(CH3CH2O) + CpH (Cp is cyclopentadienyl, C5H5)", "ωB97M-V": 69.0, "PW6B95-D3(BJ)": 76.6, "PBE0-D3(BJ)": 72.8, "r²SCAN-D4": 69.5}, {"member": "MnCp2 + CH3CH2OH → Mn(CH3CH2O)Cp + CpH (Cp is cyclopentadienyl, C5H5) (MnCp2 as a sextet) (Mn(CH3CH2O)Cp as a sextet)", "note": "Its own record has doubts.", "ωB97M-V": 43.3, "PW6B95-D3(BJ)": 44.2, "PBE0-D3(BJ)": 39.0, "r²SCAN-D4": 31.5}, {"member": "Ni(CH2CHCH2)Cp + CH3CH2OH → Ni(CH2CHCH2)(CH3CH2O) + CpH (Cp is cyclopentadienyl, C5H5)", "note": "Its own record has doubts.", "ωB97M-V": 124.3, "PW6B95-D3(BJ)": 126.2, "PBE0-D3(BJ)": 122.3, "r²SCAN-D4": 124.2}, {"member": "NiCp2 + CH3CH2OH → Ni(CH3CH2O)Cp + CpH (Cp is cyclopentadienyl, C5H5) (NiCp2 as a triplet) (Ni(CH3CH2O)Cp as a triplet)", "ωB97M-V": 92.8, "PW6B95-D3(BJ)": 97.0, "PBE0-D3(BJ)": 91.8, "r²SCAN-D4": 91.9}, {"member": "Rh(C2H4)2Cp + CH3CH2OH → Rh(CH3CH2O)(C2H4)2 + CpH (Cp is cyclopentadienyl, C5H5)", "ωB97M-V": 164.2, "PW6B95-D3(BJ)": 163.3, "PBE0-D3(BJ)": 162.8, "r²SCAN-D4": 149.2}, {"member": "Rh(CH2CHCHCH2)Cp + CH3CH2OH → Rh(CH2CHCHCH2)(CH3CH2O) + CpH (Cp is cyclopentadienyl, C5H5)", "ωB97M-V": 178.1, "PW6B95-D3(BJ)": 175.6, "PBE0-D3(BJ)": 172.4, "r²SCAN-D4": 156.5}, {"member": "RhCp(CO)2 + CH3CH2OH → Rh(CH3CH2O)(CO)2 + CpH (Cp is cyclopentadienyl, C5H5)", "ωB97M-V": 149.9, "PW6B95-D3(BJ)": 151.6, "PBE0-D3(BJ)": 149.1, "r²SCAN-D4": 138.4}, {"member": "Ru(C2H5)Cp(CO)2 + CH3CH2OH → Ru(CH3CH2O)(C2H5)(CO)2 + CpH (Cp is cyclopentadienyl, C5H5)", "ωB97M-V": 178.2, "PW6B95-D3(BJ)": 165.8, "PBE0-D3(BJ)": 160.6, "r²SCAN-D4": 139.0}, {"member": "RuCp2 + CH3CH2OH → Ru(CH3CH2O)Cp + CpH (Cp is cyclopentadienyl, C5H5)", "ωB97M-V": 252.8, "PW6B95-D3(BJ)": 253.9, "PBE0-D3(BJ)": 252.5, "r²SCAN-D4": 233.0}, {"member": "TaH3Cp2 + CH3CH2OH → TaH3(CH3CH2O)Cp + CpH (Cp is cyclopentadienyl, C5H5)", "note": "Its own record has doubts.", "ωB97M-V": 72.4, "PW6B95-D3(BJ)": 83.4, "PBE0-D3(BJ)": 81.1, "r²SCAN-D4": 63.3}, {"member": "WH2Cp2 + CH3CH2OH → WH2(CH3CH2O)Cp + CpH (Cp is cyclopentadienyl, C5H5)", "note": "Its own record has doubts.", "ωB97M-V": 122.1, "PW6B95-D3(BJ)": 131.0, "PBE0-D3(BJ)": 130.4, "r²SCAN-D4": 110.7}], "agreement": {"margin": 4.0, "all methods": {"on_each_member's_sign": {"agree": 11, "disagree": 0}, "on_each_pair's_order": {"agree": 50, "disagree": 3, "too_close_to_tell": 2}}, "PW6B95-D3(BJ) against ωB97M-V": {"on_each_member's_sign": {"agree": 11, "disagree": 0}, "on_each_pair's_order": {"agree": 51, "disagree": 0, "too_close_to_tell": 4}, "mean_difference": 1.95, "mean_absolute_difference_as_percent_of_the_mean_size": 3.7, "mean_absolute_difference_in_changes_between_members_as_percent_of_their_mean_size": 9.9}, "PBE0-D3(BJ) against ωB97M-V": {"on_each_member's_sign": {"agree": 11, "disagree": 0}, "on_each_pair's_order": {"agree": 51, "disagree": 0, "too_close_to_tell": 4}, "mean_difference": -1.12, "mean_absolute_difference_as_percent_of_the_mean_size": 3.7, "mean_absolute_difference_in_changes_between_members_as_percent_of_their_mean_size": 10.9}, "r²SCAN-D4 against ωB97M-V": {"on_each_member's_sign": {"agree": 11, "disagree": 0}, "on_each_pair's_order": {"agree": 50, "disagree": 1, "too_close_to_tell": 4}, "mean_difference": -12.7, "mean_absolute_difference_as_percent_of_the_mean_size": 9.7, "mean_absolute_difference_in_changes_between_members_as_percent_of_their_mean_size": 17.9}}}, {"quantity": "the enthalpy of the fastest path's highest saddle over the free reactants at 298 K, in kJ/mol", "methods_and_checks": ["Single points in def2-TZVPD in PySCF, on ωB97X-D3(BJ) structures (or in a few cases ωB97X-V's) that the learned potential OrbMol-v2 proposed, with harmonic thermal terms. Each is one reaction of free molecules in the gas, which was listed by rule, and the pair may react faster in another way. Against measurements on small molecules, ωB97M-V missed three of our five marks. Its reaction enthalpies are off by 7 kJ/mol on average (8%) in 27 cases with no transition metal, which passed, and by 20 (24%) in 14 with one, which missed. Its 16 rates of abstraction are off threefold on average, which passed. Its 12 other rates are off twentyfold, and their changes between like cases by 106%, which missed. The worst are its only two of transition metals: Ti(NMe2)4 with NH3 is ten million times too slow, for no known reason, and Fe(CO)4 with H2, which changes spin, 20,000 times too fast. Its 20 activation energies are off by 7 kJ/mol (42%), which missed. In that order CCSD(T), which lacks that Ti case, is off by 6%, 16%, elevenfold, eightfold and 21%. Four more cases have no calculated rate. Nearly all the rates are of silanes and germanes, and none is of Mo, W, Ru, Rh or Ir, nor of an exchange between centres, a silylation, an addition to an oxo or a transfer of O."], "members": [{"member": "InCp + CH3CH2OH → In(CH3CH2O) + CpH (Cp is cyclopentadienyl, C5H5)", "ωB97M-V": 61.9, "PW6B95-D3(BJ)": 66.2, "PBE0-D3(BJ)": 48.3, "r²SCAN-D4": 37.4}, {"member": "MnCp2 + CH3CH2OH → Mn(CH3CH2O)Cp + CpH (Cp is cyclopentadienyl, C5H5) (MnCp2 as a sextet) (Mn(CH3CH2O)Cp as a sextet)", "note": "Its own record has doubts.", "ωB97M-V": 27.6, "PW6B95-D3(BJ)": 31.3, "PBE0-D3(BJ)": 14.8, "r²SCAN-D4": 3.2}, {"member": "Ni(CH2CHCH2)Cp + CH3CH2OH → Ni(CH2CHCH2)(CH3CH2O) + CpH (Cp is cyclopentadienyl, C5H5)", "note": "Its own record has doubts.", "ωB97M-V": 82.2, "PW6B95-D3(BJ)": 88.2, "PBE0-D3(BJ)": 72.8, "r²SCAN-D4": 65.4}, {"member": "NiCp2 + CH3CH2OH → Ni(CH3CH2O)Cp + CpH (Cp is cyclopentadienyl, C5H5) (NiCp2 as a triplet) (Ni(CH3CH2O)Cp as a triplet)", "ωB97M-V": 92.1, "PW6B95-D3(BJ)": 98.3, "PBE0-D3(BJ)": 81.8, "r²SCAN-D4": 77.7}, {"member": "Rh(C2H4)2Cp + CH3CH2OH → Rh(CH3CH2O)(C2H4)2 + CpH (Cp is cyclopentadienyl, C5H5)", "ωB97M-V": 128.1, "PW6B95-D3(BJ)": 129.8, "PBE0-D3(BJ)": 122.0, "r²SCAN-D4": 100.7}, {"member": "Rh(CH2CHCHCH2)Cp + CH3CH2OH → Rh(CH2CHCHCH2)(CH3CH2O) + CpH (Cp is cyclopentadienyl, C5H5)", "ωB97M-V": 135.1, "PW6B95-D3(BJ)": 140.2, "PBE0-D3(BJ)": 124.3, "r²SCAN-D4": 104.4}, {"member": "RhCp(CO)2 + CH3CH2OH → Rh(CH3CH2O)(CO)2 + CpH (Cp is cyclopentadienyl, C5H5)", "ωB97M-V": 103.2, "PW6B95-D3(BJ)": 108.3, "PBE0-D3(BJ)": 92.5, "r²SCAN-D4": 74.4}, {"member": "Ru(C2H5)Cp(CO)2 + CH3CH2OH → Ru(CH3CH2O)(C2H5)(CO)2 + CpH (Cp is cyclopentadienyl, C5H5)", "ωB97M-V": 131.8, "PW6B95-D3(BJ)": 123.6, "PBE0-D3(BJ)": 109.7, "r²SCAN-D4": 87.8}, {"member": "RuCp2 + CH3CH2OH → Ru(CH3CH2O)Cp + CpH (Cp is cyclopentadienyl, C5H5)", "ωB97M-V": 204.8, "PW6B95-D3(BJ)": 205.8, "PBE0-D3(BJ)": 190.5, "r²SCAN-D4": 164.2}, {"member": "TaH3Cp2 + CH3CH2OH → TaH3(CH3CH2O)Cp + CpH (Cp is cyclopentadienyl, C5H5)", "note": "Its own record has doubts.", "ωB97M-V": 134.5, "PW6B95-D3(BJ)": 138.0, "PBE0-D3(BJ)": 127.2, "r²SCAN-D4": 107.7}, {"member": "WH2Cp2 + CH3CH2OH → WH2(CH3CH2O)Cp + CpH (Cp is cyclopentadienyl, C5H5)", "note": "Its own record has doubts.", "ωB97M-V": 149.6, "PW6B95-D3(BJ)": 151.5, "PBE0-D3(BJ)": 135.0, "r²SCAN-D4": 112.5}], "agreement": {"margin": 4.0, "all methods": {"on_each_member's_sign": {"agree": 10, "disagree": 0, "too_close_to_tell": 1}, "on_each_pair's_order": {"agree": 49, "disagree": 0, "too_close_to_tell": 6}}, "PW6B95-D3(BJ) against ωB97M-V": {"on_each_member's_sign": {"agree": 11, "disagree": 0}, "on_each_pair's_order": {"agree": 51, "disagree": 0, "too_close_to_tell": 4}, "mean_difference": 2.75, "mean_absolute_difference_as_percent_of_the_mean_size": 3.7, "mean_absolute_difference_in_changes_between_members_as_percent_of_their_mean_size": 7.3}, "PBE0-D3(BJ) against ωB97M-V": {"on_each_member's_sign": {"agree": 11, "disagree": 0}, "on_each_pair's_order": {"agree": 50, "disagree": 0, "too_close_to_tell": 5}, "mean_difference": -12.0, "mean_absolute_difference_as_percent_of_the_mean_size": 10.6, "mean_absolute_difference_in_changes_between_members_as_percent_of_their_mean_size": 8.8}, "r²SCAN-D4 against ωB97M-V": {"on_each_member's_sign": {"agree": 10, "disagree": 0, "too_close_to_tell": 1}, "on_each_pair's_order": {"agree": 49, "disagree": 0, "too_close_to_tell": 6}, "mean_difference": -28.7, "mean_absolute_difference_as_percent_of_the_mean_size": 25.2, "mean_absolute_difference_in_changes_between_members_as_percent_of_their_mean_size": 19.6}}}]}